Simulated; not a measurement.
{"material": "Fd-3m TiW(110) [bcc (110)] on Fm-3m HfO₂(110)", "family": "metals on semiconductors and insulators", "design": {"substrate": "HfO2 Fm-3m", "film": "TiW", "fit": 1}, "method": "One abrupt interface between two stoichiometric slabs in vacuum, at 0 K, with the film strained to the substrate. Indices are on the axes of each space group's standard setting. Each crystal was relaxed beforehand in r²SCAN+rVV10 in VASP. The learned potential PET-MAD ranked its faces and endings, and with D3 chose the arrangement, and but for magnetic metals and some other magnets set the film's thinning and inner displacements and each slab's far face, which DFT holds as they are. r²SCAN+rVV10 in our DFT code (PAW, 480 eV, dipole correction) relaxed up to 6 Å on each side of the interface, and the same atoms of each slab alone, for up to three pairs of endings. The values are those of the pair with the highest work of separation less the cost of its two cuts, which is the potential's less what the bare slabs gain in DFT. Band edges are those of the unstrained bulk crystals in HSE06, plus any spin–orbit shift from r²SCAN in VASP, lined up by the atoms' potentials in each slab's middle, and followed to the interface along any field there.", "check_against_measurements": {"summary": "The barriers were compared with published measurements on 249 pairs, whatever face was measured and with a pair's two barriers related by its measured gap, and were 0.45 eV off for electrons and 0.53 for holes (root mean square), with the largest misses on wide gaps. Their differences between two substrates under one metal beat predicting none, though for electrons only narrowly without the gaps of over 5 eV, but those between two metals on one substrate didn't: they were 0.44 eV off against 0.38, though 70% of those measured at 0.2 eV or more had the right sign. The works were compared with those of 62 pairs, mostly from liquid drops on ceramics or glass and then raised by 28% (the median by which the solid metals' calculated surface energies exceed their liquids' measured surface tensions), and were 0.76 J/m² too high on average, most of all on nitrides, SiC and diamond, and their differences were worse than predicting none (1.04 against 0.54 J/m²). The dipole is unchecked. Where two metals' barriers were calculated to differ by 0.65 eV or more, the measured difference was typically a third of that, so a ranking of metals is the calculation's, and may not hold in real contacts. The 25 electron barriers that were calculated at 0.6 eV or less, with 1.5 eV or more for holes, were 0.5 eV too low on average. About a fifth of the library was added after this comparison: most of its magnets, ordered alloys and semimetals, every crystal of over 24 atoms, and those with Pr, Nd or a noble gas. Eleven electron barriers with those metals, seven of them Cr's, were then 0.77 eV off, or 0.43 without Cr on BN, which was 2.2 eV too low. Three more were stopped unfinished.", "properties": {"electron barrier": {"bar": "missed, with an error in a change of substrate of 0.63 eV, against a bar of 0.40 and 1.31 for predicting no change", "least_change_taken_as_resolved": "0.65 eV"}, "hole barrier": {"bar": "missed, with an error in a change of substrate of 0.80 eV, against a bar of 0.40 and 1.71 for predicting no change", "least_change_taken_as_resolved": "0.8 eV"}}, "failed": {"a barrier's change between two metals on one substrate": "an error of 0.44 eV, against a bar of 0.40 and 0.38 for predicting no change", "work of separation": "an error in a change of 1.04 J/m², against a bar of 0.45 and 0.54 for predicting no change"}}, "known_limit": "Against measurements of liquid metals on crystals with a gap, this method's works of separation did worse than predicting no change. They are those of ideal, clean faces, and can be many times the measured ones, above all on diamond, SiC and nitrides. Our DFT code often warns that a k-mesh, which is shifted off Γ, lacks the crystal's symmetry. For 107 bulk crystals with that warning, the HSE06 gaps were within 0.1 eV of VASP's. Its effect on the slabs is untested.", "warnings": ["TiW is a small ordered cell, which stands for a crystal whose mixed atoms are usually disordered.", "Nothing tests how far the two crystals would react in time, or whether this interface could be grown. Other faces, endings or oxygen contents can give very different values."], "substrate": {"formula": "HfO2", "space_group": "Fm-3m", "lattice_lengths_A": [5.038, 5.038, 5.038], "face": "(110)", "cells_in_the_ending": 1, "outer_planes_before_relaxing": "HfO₂, HfO₂ at 1.8 Å", "on_the_relaxed_bare_face": "each element's outermost atom lies at a depth of 0.0 Å for O and 0.3 Å for Hf", "hse06_gap_eV": 5.43, "r2scan_rvv10_gap_without_spin_orbit_coupling_eV": 4.29, "spin_orbit_coupling_included": true, "bare_ionisation_energy_eV": 6.61, "bare_electron_affinity_eV": 1.18}, "film": {"formula": "TiW", "space_group": "Fd-3m", "lattice_lengths_A": [6.341, 6.341, 6.341], "face": "(110)", "cells_in_the_ending": 1, "outer_planes_before_relaxing": "Ti₂W₂, Ti₂W₂ at 2.2 Å", "on_the_relaxed_bare_face": "each element's outermost atom lies at a depth of 0.0 Å for Ti and 0.2 Å for W", "note": "The lattice lengths are the unstrained crystal's, and the bare levels the strained film's.", "bare_work_function_eV": 4.7}, "fit": "2 cells of TiW(110) on 3 of HfO₂(110), with [001] along [1-1-2], in 53.8 Å² and 147 atoms; the film is strained by −2.7% and −2.7% in the plane and +3.1% along its normal", "values": {"electron_barrier_eV": 0.84, "hole_barrier_eV": 4.59, "work_of_separation_J_per_m2": 2.21, "shortest_distance_across_A": 2.12, "interface_dipole_eV": 2.68}, "standard_errors": {}, "definitions": {"electron_barrier_eV": "The substrate's conduction edge less the Fermi level.", "hole_barrier_eV": "The Fermi level less the substrate's valence edge.", "work_of_separation_J_per_m2": "The energy to part the interface into two relaxed slabs, with the film still strained.", "shortest_distance_across_A": "The shortest distance between an atom of the substrate and one of the film.", "interface_dipole_eV": "How far joining raises the film's levels against the substrate's, from where a common vacuum level puts them."}, "search": ["the learned potential PET-MAD, with D3's dispersion, relaxed 32 placings, and has a work of separation of 2.78 J/m² for this one", "HfO₂ ends, before relaxing and in one cell of its face, in HfO₂, HfO₂ at 1.8 Å", "TiW ends, before relaxing and in one cell of its face, in Ti₂W₂, Ti₂W₂ at 2.2 Å", "TiW's indices are on its ordered cell's axes, and its (110) is the (110) face of its parent bcc"], "other_endings": [], "bonding": "shortest distance across 2.12 Å (Ti–O, the film's atom first); contacts within 1.17 times their covalent radii and 0.7 Å of both atoms' shortest: Ti–O 11.1 per nm² at 2.12–2.46 Å, W–O 7.4 per nm² at 2.12–2.29 Å, W–Hf 5.6 per nm² at 2.77–2.95 Å, Ti–Hf 1.9 per nm² at 2.91 Å", "structure": {"cell_A": [[3.562, 5.038, 0.0], [-7.125, 5.038, 0.0], [0.0, 0.0, 44.8]], "symbols": "Hf O O Hf O O Hf O O Hf O O Hf O O Hf O O Hf O O Hf O O Hf O O Hf O O Hf O O Hf O O Hf O O Hf O O Hf O O Hf O O Hf O O Hf O O Hf O O Hf O O Hf O O Hf O O Hf O O Hf O O Hf O O Hf O O Hf O O Hf O O Hf O O Hf O O Hf O O Hf O O Hf O O Ti Ti W W Ti Ti W W Ti Ti W W Ti Ti W W Ti Ti W W Ti Ti W W Ti Ti W W Ti Ti W W Ti Ti W W Ti Ti W W Ti Ti W W Ti Ti W W", "substrate_atoms": 99, "positions_from_the_learned_potential_A": [[0.0, 5.03, 6.77], [-1.78, 6.25, 6.51], [-5.34, 3.82, 6.51], [-1.78, 7.55, 8.16], [-3.56, 3.76, 8.33], [-3.56, 6.3, 8.34], [-3.56, 5.04, 10.19], [-1.78, 6.3, 10.12], [-5.34, 3.78, 10.12], [-1.78, 7.56, 11.9], [-3.56, 8.82, 11.9], [-0.0, 6.3, 11.9], [-3.56, 5.04, 13.68], [-1.78, 6.3, 13.68], [-1.78, 8.82, 13.68], [-1.78, 7.56, 15.46], [-3.56, 8.82, 15.46], [-3.56, 6.3, 15.46], [-3.56, 5.04, 17.25], [-1.78, 6.3, 17.25], [-1.78, 8.82, 17.25], [-1.78, 7.56, 19.03], [-3.56, 8.82, 19.03], [-3.56, 6.3, 19.03], [-3.49, 5.02, 20.75], [-1.78, 6.31, 20.8], [-1.84, 8.85, 20.84], [-1.75, 7.64, 22.48], [-3.71, 8.75, 22.62], [-3.4, 6.33, 22.73], [-3.7, 5.03, 24.27], [-1.48, 6.45, 25.35], [-1.72, 8.77, 24.28], [-3.56, 5.03, 6.77], [-5.34, 6.25, 6.51], [1.78, 3.82, 6.51], [-5.34, 7.55, 8.16], [-3.56, 8.8, 8.33], [0.0, 1.26, 8.34], [3.56, 5.04, 10.19], [-5.34, 6.3, 10.12], [1.78, 3.78, 10.12], [1.78, 2.52, 11.9], [0.0, 3.78, 11.9], [-3.56, 6.3, 11.9], [-0.0, 0.0, 13.68], [-5.34, 6.3, 13.68], [1.78, 3.78, 13.68], [1.78, 2.52, 15.46], [-0.0, 3.78, 15.46], [-0.0, 1.26, 15.46], [0.0, 0.0, 17.25], [-5.34, 6.3, 17.25], [1.78, 3.78, 17.25], [1.78, 2.52, 19.03], [0.0, 3.78, 19.03], [-0.0, 1.26, 19.03], [3.48, 5.04, 20.75], [-5.26, 6.29, 20.87], [1.73, 3.78, 20.82], [-5.36, 7.43, 22.56], [0.15, 3.68, 22.87], [-0.02, 1.21, 22.5], [-3.56, 10.01, 24.23], [-5.5, 6.33, 24.45], [1.84, 3.97, 25.17], [-3.56, 10.07, 6.77], [1.78, 6.25, 6.51], [-1.78, 3.82, 6.51], [-1.78, 2.52, 8.16], [0.0, 3.76, 8.33], [0.0, 6.3, 8.34], [-0.0, 5.04, 10.19], [-1.78, 1.26, 10.12], [-1.78, 3.78, 10.12], [-1.78, 2.52, 11.9], [-3.56, 3.78, 11.9], [-0.0, 1.26, 11.9], [0.0, 5.04, 13.68], [-1.78, 1.26, 13.68], [-1.78, 3.78, 13.68], [-1.78, 2.52, 15.46], [-3.56, 3.78, 15.46], [0.0, 6.3, 15.46], [-0.0, 5.04, 17.25], [-1.78, 1.26, 17.25], [-1.78, 3.78, 17.25], [-1.78, 2.52, 19.03], [-3.56, 3.78, 19.03], [0.0, 6.3, 19.03], [0.01, 5.06, 20.73], [1.7, 6.34, 20.89], [-1.67, 3.8, 20.9], [-1.75, 2.55, 22.72], [-3.52, 3.75, 22.49], [-0.15, 6.31, 22.76], [0.05, 5.07, 24.45], [-1.65, 1.31, 24.46], [-1.88, 4.0, 24.43], [1.41, 4.82, 38.28], [-1.28, 4.8, 38.29], [-3.05, 2.28, 38.1], [-0.38, 2.29, 38.09], [-2.16, 3.55, 35.94], [-1.27, 1.03, 35.93], [0.52, 3.56, 35.98], [-0.38, 6.06, 35.98], [1.4, 4.8, 33.66], [-1.27, 4.81, 33.67], [-3.05, 2.29, 33.66], [-0.38, 2.29, 33.67], [-2.18, 3.54, 31.37], [-1.26, 1.04, 31.36], [0.51, 3.54, 31.38], [-0.38, 6.07, 31.38], [1.42, 4.82, 29.12], [-1.32, 4.76, 29.13], [-3.04, 2.31, 29.1], [-0.38, 2.27, 29.06], [-2.11, 3.58, 26.45], [-1.38, 1.06, 26.56], [0.5, 3.59, 26.96], [-0.37, 6.02, 27.08], [-2.15, 7.34, 38.28], [-4.84, 7.32, 38.29], [-6.61, 4.8, 38.1], [-3.94, 4.8, 38.09], [-5.72, 6.07, 35.94], [-4.83, 3.54, 35.93], [-3.05, 6.08, 35.98], [-3.95, 8.58, 35.98], [-2.16, 7.32, 33.66], [-4.83, 7.33, 33.67], [-6.62, 4.81, 33.66], [-3.94, 4.81, 33.67], [-5.73, 6.05, 31.35], [-4.83, 3.56, 31.34], [-3.06, 6.06, 31.36], [-3.94, 8.59, 31.36], [-2.16, 7.35, 29.06], [-4.84, 7.29, 29.07], [-6.61, 4.81, 29.01], [-3.98, 4.79, 29.02], [-5.67, 6.14, 26.52], [-1.44, 8.38, 26.32], [-3.07, 6.06, 26.89], [-3.96, 8.62, 26.88]], "relaxed_positions_A": [[0.0, 5.03, 6.77], [-1.78, 6.25, 6.51], [-5.34, 3.82, 6.51], [-1.78, 7.55, 8.16], [-3.56, 3.76, 8.33], [-3.56, 6.3, 8.34], [-3.56, 5.04, 10.19], [-1.78, 6.3, 10.12], [-5.34, 3.78, 10.12], [-1.78, 7.56, 11.9], [-3.56, 8.82, 11.9], [0.0, 6.3, 11.9], [-3.56, 5.04, 13.68], [-1.78, 6.3, 13.68], [-1.78, 8.82, 13.68], [-1.78, 7.56, 15.46], [-3.56, 8.82, 15.46], [-3.56, 6.3, 15.46], [-3.56, 5.04, 17.25], [-1.78, 6.3, 17.25], [-1.78, 8.82, 17.25], [-1.78, 7.56, 19.03], [-3.56, 8.82, 19.03], [-3.56, 6.3, 19.03], [-3.48, 5.04, 20.82], [-1.8, 6.38, 20.75], [-1.86, 8.91, 20.84], [-1.76, 7.65, 22.5], [-3.74, 8.74, 22.63], [-3.38, 6.27, 22.72], [-3.68, 5.05, 24.38], [-1.48, 6.42, 25.32], [-1.69, 8.77, 24.26], [-3.56, 5.03, 6.77], [-5.34, 6.25, 6.51], [1.78, 3.82, 6.51], [-5.34, 7.55, 8.16], [-3.56, 8.8, 8.33], [0.0, 1.26, 8.34], [3.56, 5.04, 10.19], [-5.34, 6.3, 10.12], [1.78, 3.78, 10.12], [1.78, 2.52, 11.9], [0.0, 3.78, 11.9], [-3.56, 6.3, 11.9], [0.0, 0.0, 13.68], [-5.34, 6.3, 13.68], [1.78, 3.78, 13.68], [1.78, 2.52, 15.46], [0.0, 3.78, 15.46], [0.0, 1.26, 15.46], [0.0, 0.0, 17.25], [-5.34, 6.3, 17.25], [1.78, 3.78, 17.25], [1.78, 2.52, 19.03], [0.0, 3.78, 19.03], [0.0, 1.26, 19.03], [3.45, 5.03, 20.79], [-5.22, 6.36, 20.85], [1.73, 3.85, 20.77], [-5.35, 7.39, 22.61], [0.18, 3.67, 22.83], [0.01, 1.19, 22.47], [-3.56, 10.01, 24.27], [-5.51, 6.33, 24.42], [1.85, 4.03, 25.18], [-3.56, 10.07, 6.77], [1.78, 6.25, 6.51], [-1.78, 3.82, 6.51], [-1.78, 2.52, 8.16], [0.0, 3.76, 8.33], [0.0, 6.3, 8.34], [-0.0, 5.04, 10.19], [-1.78, 1.26, 10.12], [-1.78, 3.78, 10.12], [-1.78, 2.52, 11.9], [-3.56, 3.78, 11.9], [0.0, 1.26, 11.9], [0.0, 5.04, 13.68], [-1.78, 1.26, 13.68], [-1.78, 3.78, 13.68], [-1.78, 2.52, 15.46], [-3.56, 3.78, 15.46], [0.0, 6.3, 15.46], [0.0, 5.04, 17.25], [-1.78, 1.26, 17.25], [-1.78, 3.78, 17.25], [-1.78, 2.52, 19.03], [-3.56, 3.78, 19.03], [0.0, 6.3, 19.03], [0.01, 5.09, 20.83], [1.7, 6.4, 20.87], [-1.66, 3.86, 20.86], [-1.7, 2.6, 22.75], [-3.51, 3.68, 22.43], [-0.25, 6.22, 22.71], [0.04, 5.08, 24.48], [-1.69, 1.28, 24.33], [-1.87, 3.98, 24.36], [1.41, 4.78, 38.31], [-1.28, 4.76, 38.32], [-3.06, 2.25, 38.13], [-0.39, 2.25, 38.12], [-2.17, 3.52, 35.97], [-1.28, 0.99, 35.96], [0.51, 3.52, 36.01], [-0.39, 6.02, 36.01], [1.39, 4.77, 33.69], [-1.28, 4.78, 33.7], [-3.06, 2.25, 33.69], [-0.39, 2.25, 33.7], [-2.19, 3.5, 31.38], [-1.27, 1.0, 31.38], [0.5, 3.5, 31.39], [-0.39, 6.02, 31.4], [1.42, 4.77, 29.12], [-1.32, 4.72, 29.14], [-3.04, 2.26, 29.1], [-0.4, 2.24, 29.06], [-2.08, 3.52, 26.47], [-1.4, 0.99, 26.59], [0.5, 3.56, 26.97], [-0.38, 5.95, 27.08], [-2.16, 7.3, 38.31], [-4.85, 7.28, 38.32], [-6.62, 4.77, 38.13], [-3.95, 4.77, 38.12], [-5.73, 6.04, 35.97], [-4.84, 3.51, 35.96], [-3.05, 6.04, 36.01], [-3.96, 8.54, 36.01], [-2.17, 7.29, 33.69], [-4.84, 7.3, 33.7], [-6.62, 4.77, 33.69], [-3.95, 4.77, 33.7], [-5.73, 6.01, 31.36], [-4.83, 3.52, 31.36], [-3.06, 6.03, 31.38], [-3.95, 8.55, 31.38], [-2.16, 7.31, 29.07], [-4.84, 7.26, 29.08], [-6.61, 4.77, 29.04], [-3.99, 4.75, 29.06], [-5.66, 6.12, 26.56], [-1.46, 8.35, 26.32], [-3.07, 6.04, 26.92], [-3.95, 8.56, 26.89]], "largest_force_eV_per_A": 0.022}, "run_times": ["structure search with the learned potential PET-MAD and D3 (147 atoms): 353 s on 16 vCPUs (Intel Xeon).", "r²SCAN+rVV10 potentials and edges of a bulk crystal in our DFT code (3 atoms): 7 s on 16 vCPUs (Intel Xeon).", "HSE06 band edges of a bulk crystal in our DFT code (3 atoms): 8 s on 16 vCPUs (Intel Xeon).", "r²SCAN+rVV10 relaxation of a slab in our DFT code, 3 runs (48 to 147 atoms): 63 to 899 s each on 16 vCPUs (AMD EPYC).", "r²SCAN+rVV10 single point of a slab in our DFT code, 3 runs (48 to 147 atoms): 97 to 605 s each on 16 vCPUs (AMD EPYC)."]}